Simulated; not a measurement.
{"subject": "a clean grain boundary", "material": "RuAl (CsCl type)", "boundary": "Σ77 (645)[11-2] symmetric tilt boundary", "method": "Plane-wave PAW DFT in our DFT code, at 0 K, without vibrations or spin–orbit coupling. The cell is a periodic bicrystal of 140 atoms, with two equivalent boundaries about 12 Å apart. r²SCAN relaxed its atoms (to 0.01 eV/Å, from a shaken start in place of the program's test for saddles) and its third vector, with the other two held at r²SCAN's bulk lattice. The boundary's energy is the bicrystal's excess over the perfect crystal, on the same k-points in the plane. The work of separation is the energy to part one boundary into two faces in the same repeat, so it has no plastic work and no larger reconstruction. The faces are as the cut leaves them, and may keep part of the boundary. r²SCAN relaxed the faces on a coarser mesh, and their energy is on the bicrystal's. The values in PBEsol and RPBE are single points on r²SCAN's structures, scaled evenly to each method's own bulk volume. The bicrystal's mesh has 44 k-points, a Gaussian smearing of 0.15 eV is extrapolated to none, and the smooth cutoff's middle is 450 eV in r²SCAN, 450 eV in PBEsol and 450 eV in RPBE. The search for lower electronic states was on for these energies.", "search": "Potentials only proposed the structures. 649 trials, many with annealing, varied the grains' slide and the boundary's number of atoms, in one coincidence cell alone, at the crystal's own composition. Most ran on the learned potential NEP89, and the learned potential PET-MAD ranked the best. The first two searches, which were independent, ended on the same energy. r²SCAN relaxed 3 candidates, and this is the lowest that ended soundly, or the simplest within 0.003 J/m² plus 0.7% of it. The cut is the weakest that the potential found among 129 flat and wavy ones, with the two weakest compared in r²SCAN.", "lab_check": "Our energies of conducting compounds' boundaries have no lab check, as we found no usable measurement.", "our_tests": "These are of samples from all our crystals. Of 62 boundaries searched again, about three times as long and from other seeds, 4 fell by 3 to 5% in energy and no other by over 1%. In 30, grains 1.7 times as thick changed the energy by 1.3% on average (at most 6.5%), and the excess volume by 0.03 Å (10% of its mean). Relaxing 13 again, with no symmetry and the program's own tolerances and test for saddles, left 12 within 0.5%, while one grain of the other transformed. On six, VASP's r²SCAN was within 3% of our DFT code's in the work of separation, and in the energy within 4%, or 0.003 J/m² for a twin of 0.02.", "doubts": ["Its work of separation is an upper bound, as a larger repeat or a further search may find a weaker cut."], "geometry": {"relation": "The upper grain is the lower one turned by 180° about the boundary's normal.", "disorientation_deg": 55.1, "lower_grain's_directions": {"x": "[11-2]", "y": "[-13 17 2]"}, "r²SCAN_lattice_constants_A": [2.983, 2.983, 2.983], "in_series": ["symmetric tilt about [11-2], at 161.4° (the tilt angle, which is 0° on (1-10))"]}, "boundary_energy_J_m2": {"r²SCAN": 1.536, "PBEsol": 1.509, "RPBE": 1.354}, "work_of_separation_J_m2": {"r²SCAN": 4.16, "PBEsol": 4.52, "RPBE": 3.6}, "agreement": "The methods agree on the sign of the boundary's energy, and span 12% of r²SCAN's value. The methods agree on the sign of the work of separation, and span 22% of r²SCAN's value.", "r²SCAN_form": {"about": "A bond joins unlike atoms within 3.23 Å, so any between like atoms go uncounted. An atom is disturbed if its nearest shells, of twelve or more atoms, lie, as a root mean square, over a tenth of the shortest bond from their places in either grain. A hole's radius is the distance from its middle to the nearest nucleus. Counts are for one boundary.", "excess_volume_A3_per_A2": 0.31, "repeat_in_coincidence_cells": 1, "repeat's_area_A2": 78.1, "the_boundary's_plane_is": "a mirror", "disturbed_atoms_per_nm2": 34.6, "net_bonds_missing_per_nm2": 10.2, "bonds_cut_in_separation_per_nm2": 28.2, "shortest_distances_A": {"bicrystal": {"Al–Al": 2.49, "Al–Ru": 2.33, "Ru–Ru": 2.3}, "bulk": {"Al–Al": 2.98, "Al–Ru": 2.58, "Ru–Ru": 2.98}}, "roomiest_hole's_radius_A": {"bicrystal": 2.1, "bulk": 1.67}}, "r²SCAN_sites": {"about": "The 12 most disturbed of the boundary's unlike sites, and then the bulk's.", "columns": ["element", "height_over_the_boundary_A", "in_each_repeat", "bonds", "shortest_bond_A", "mean_bond_A", "voronoi_volume_A3"], "rows": [["Al", 0.0, 1, 7, 2.51, 2.63, 14.8], ["Al", 0.0, 1, 6, 2.33, 2.47, 12.7], ["Ru", 0.0, 1, 6, 2.49, 2.61, 13.3], ["Al", 0.0, 1, 10, 2.56, 2.79, 16.0], ["Al", 0.0, 1, 9, 2.54, 2.69, 15.5], ["Ru", 0.0, 1, 10, 2.5, 2.78, 15.5], ["Ru", 0.0, 1, 8, 2.49, 2.64, 14.0], ["Ru", 1.15, 2, 7, 2.51, 2.62, 13.1], ["Al", 1.25, 2, 7, 2.41, 2.59, 13.0], ["Ru", 1.23, 2, 7, 2.56, 2.66, 13.8], ["Ru", 1.34, 2, 7, 2.57, 2.62, 14.0], ["Al", 1.39, 2, 7, 2.51, 2.61, 14.0], ["Ru", "bulk", null, 8, 2.58, 2.58, 13.3], ["Al", "bulk", null, 8, 2.58, 2.58, 13.3]]}, "r²SCAN_other_forms": [{"repeat_in_coincidence_cells": 1, "boundary_energy_J_m2": 1.612, "excess_volume_A3_per_A2": 0.3}, {"repeat_in_coincidence_cells": 1, "boundary_energy_J_m2": 1.714, "excess_volume_A3_per_A2": 0.33}], "r²SCAN_structure": {"about": "The relaxed bicrystal, in Cartesian Å. One boundary lies at z = 12.21, and the other at about 0.", "cell": [[7.307, 0.0, 0.0], [1.218, 10.686, 0.0], [0.0, 0.0, 24.42]], "atoms": ["Al 0.17 1.30 0.00", "Al 3.45 3.33 0.00", "Al 7.24 5.27 0.00", "Al 3.66 7.46 0.00", "Ru 6.15 7.66 0.00", "Ru 2.52 9.68 0.00", "Ru 4.83 1.20 0.00", "Ru 2.43 5.51 1.15", "Ru 5.98 3.33 1.23", "Al 4.86 9.76 1.25", "Ru 2.43 1.33 1.34", "Al 1.19 7.83 1.39", "Ru 7.35 10.06 1.51", "Al 5.00 5.73 1.69", "Al 1.14 3.48 2.03", "Ru 3.64 7.86 2.30", "Ru 7.35 5.81 2.44", "Al 4.80 1.43 2.48", "Al 2.43 10.12 2.65", "Ru 3.64 3.77 2.69", "Al 6.15 8.06 2.98", "Ru 7.29 1.60 3.08", "Ru 4.86 10.23 3.61", "Al 2.44 6.00 3.62", "Al 6.09 3.89 3.73", "Ru 1.21 8.22 3.89", "Al 2.42 1.81 4.02", "Ru 4.92 6.12 4.24", "Al 7.31 10.41 4.37", "Ru 1.21 4.01 4.54", "Al 3.64 8.31 4.82", "Ru 4.86 1.94 4.89", "Al 7.33 6.26 5.08", "Ru 2.43 10.55 5.23", "Al 3.65 4.16 5.38", "Ru 6.11 8.46 5.59", "Al 7.30 2.06 5.71", "Ru 2.43 6.39 6.01", "Al 3.65 0.00 6.11", "Ru 6.09 4.29 6.20", "Al 1.22 8.63 6.50", "Ru 2.42 2.22 6.62", "Al 4.88 6.52 6.83", "Ru 6.09 0.13 6.98", "Al 1.20 4.43 7.13", "Ru 3.66 8.74 7.32", "Al 4.88 2.37 7.39", "Ru 7.31 6.68 7.67", "Al 1.22 0.28 7.84", "Ru 3.61 4.56 7.97", "Al 6.10 8.87 8.19", "Ru 7.32 2.46 8.32", "Al 2.44 6.80 8.48", "Al 6.08 4.69 8.59", "Ru 3.67 0.45 8.60", "Ru 1.23 9.08 9.13", "Al 2.37 2.62 9.23", "Ru 4.88 6.91 9.52", "Al 6.10 0.57 9.56", "Al 3.72 9.25 9.73", "Ru 1.17 4.88 9.77", "Ru 4.88 2.83 9.91", "Al 7.38 7.21 10.18", "Al 3.53 4.95 10.52", "Ru 1.17 0.63 10.70", "Al 7.34 2.86 10.82", "Ru 6.10 9.36 10.87", "Al 3.66 0.92 10.96", "Ru 2.54 7.35 10.98", "Ru 6.09 5.18 11.06", "Al 8.36 9.39 12.21", "Al 5.08 7.35 12.21", "Al 1.29 5.42 12.21", "Al 4.87 3.22 12.21", "Ru 2.37 3.02 12.21", "Ru 6.01 1.00 12.21", "Ru 3.69 9.49 12.21", "Ru 6.09 5.18 13.36", "Ru 2.54 7.35 13.44", "Al 3.66 0.92 13.46", "Ru 6.10 9.36 13.55", "Al 7.34 2.86 13.60", "Ru 1.17 0.63 13.72", "Al 3.53 4.95 13.90", "Al 7.38 7.21 14.24", "Ru 4.88 2.83 14.51", "Ru 1.17 4.88 14.65", "Al 3.72 9.25 14.69", "Al 6.10 0.57 14.86", "Ru 4.88 6.91 14.90", "Al 2.37 2.62 15.19", "Ru 1.23 9.08 15.29", "Ru 3.67 0.45 15.82", "Al 6.08 4.69 15.83", "Al 2.44 6.80 15.94", "Ru 7.32 2.46 16.10", "Al 6.10 8.87 16.23", "Ru 3.61 4.56 16.45", "Al 1.22 0.28 16.58", "Ru 7.31 6.68 16.75", "Al 4.88 2.37 17.03", "Ru 3.66 8.74 17.10", "Al 1.20 4.43 17.29", "Ru 6.09 0.13 17.44", "Al 4.88 6.52 17.59", "Ru 2.42 2.22 17.81", "Al 1.22 8.63 17.92", "Ru 6.09 4.29 18.22", "Al 3.65 0.00 18.32", "Ru 2.43 6.39 18.41", "Al 7.30 2.06 18.71", "Ru 6.11 8.46 18.83", "Al 3.65 4.16 19.04", "Ru 2.43 10.55 19.19", "Al 7.33 6.26 19.34", "Ru 4.86 1.94 19.53", "Al 3.64 8.31 19.61", "Ru 1.21 4.01 19.88", "Al 7.31 10.41 20.05", "Ru 4.92 6.12 20.19", "Al 2.42 1.81 20.40", "Ru 1.21 8.22 20.53", "Al 6.09 3.89 20.69", "Al 2.44 6.00 20.80", "Ru 4.86 10.23 20.81", "Ru 7.29 1.60 21.34", "Al 6.15 8.06 21.44", "Ru 3.64 3.77 21.73", "Al 2.43 10.12 21.77", "Al 4.80 1.43 21.94", "Ru 7.35 5.81 21.98", "Ru 3.64 7.86 22.12", "Al 1.14 3.48 22.39", "Al 5.00 5.73 22.73", "Ru 7.35 10.06 22.91", "Al 1.19 7.83 23.03", "Ru 2.43 1.33 23.08", "Al 4.86 9.76 23.17", "Ru 5.98 3.33 23.19", "Ru 2.43 5.51 23.27"]}, "notes_on_the_results": {"doubts": ["In r²SCAN, PBEsol and RPBE the cleaved cell is spin-polarised."]}, "run_times": ["search for the boundary's low forms, on the learned potential NEP89 (in LAMMPS) and the learned potential PET-MAD, 2 runs: 484 to 507 s each on 16 vCPUs (AMD EPYC).", "r²SCAN relaxation of the bulk, in our DFT code (2 atoms): 21 s on 16 vCPUs (AMD EPYC).", "r²SCAN relaxation of one form of the boundary, with single points of it and of the perfect crystal, in our DFT code, 3 runs (136 to 140 atoms): 135 to 344 s each on 32 vCPUs (AMD EPYC).", "r²SCAN single points of the bicrystal and the perfect crystal, in our DFT code, 3 runs (136 to 140 atoms): 669 to 1,314 s each on 32 vCPUs (AMD EPYC, Intel Xeon).", "search for the weakest cut, on the learned potential PET-MAD (140 atoms): 128 s on 16 vCPUs (AMD EPYC).", "r²SCAN relaxation and single point of the cleaved cell, in our DFT code, 2 runs (140 atoms): 4,146 to 4,933 s each on 32 vCPUs (AMD EPYC, Intel Xeon).", "PBEsol relaxation of the bulk, in our DFT code (2 atoms): 11 s on 16 vCPUs (AMD EPYC).", "PBEsol single points of the bicrystal and the perfect crystal, in our DFT code (140 atoms): 390 s on 32 vCPUs (Intel Xeon).", "PBEsol single point of the cleaved cell, in our DFT code (140 atoms): 672 s on 32 vCPUs (AMD EPYC).", "RPBE relaxation of the bulk, in our DFT code (2 atoms): 16 s on 16 vCPUs (AMD EPYC).", "RPBE single points of the bicrystal and the perfect crystal, in our DFT code (140 atoms): 408 s on 32 vCPUs (Intel Xeon).", "RPBE single point of the cleaved cell, in our DFT code (140 atoms): 1,472 s on 32 vCPUs (Intel Xeon)."]}